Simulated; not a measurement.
{"material": "P4/mmm CoPt(100) on Cmcm Ta₃N₅(001)", "family": "metals on semiconductors and insulators", "design": {"substrate": "Ta3N5", "film": "CoPt", "fit": 1}, "method": "One abrupt interface between two stoichiometric slabs in vacuum, at 0 K, with the film strained to the substrate. Indices are on the axes of each space group's standard setting. Each crystal was relaxed beforehand in r²SCAN+rVV10 in VASP. The learned potential PET-MAD ranked its faces and endings, and with D3 chose the arrangement, and but for magnetic metals and some other magnets set the film's thinning and inner displacements and each slab's far face, which DFT holds as they are. r²SCAN+rVV10 in our DFT code (PAW, 480 eV, dipole correction) relaxed up to 6 Å on each side of the interface, and the same atoms of each slab alone, for up to three pairs of endings. The values are those of the pair with the highest work of separation less the cost of its two cuts, which is the potential's less what the bare slabs gain in DFT. Band edges are those of the unstrained bulk crystals in HSE06, plus any spin–orbit shift from r²SCAN in VASP, lined up by the atoms' potentials in each slab's middle, and followed to the interface along any field there.", "check_against_measurements": {"summary": "The barriers were compared with published measurements on 249 pairs, whatever face was measured and with a pair's two barriers related by its measured gap, and were 0.45 eV off for electrons and 0.53 for holes (root mean square), with the largest misses on wide gaps. Their differences between two substrates under one metal beat predicting none, though for electrons only narrowly without the gaps of over 5 eV, but those between two metals on one substrate didn't: they were 0.44 eV off against 0.38, though 70% of those measured at 0.2 eV or more had the right sign. The works were compared with those of 62 pairs, mostly from liquid drops on ceramics or glass and then raised by 28% (the median by which the solid metals' calculated surface energies exceed their liquids' measured surface tensions), and were 0.76 J/m² too high on average, most of all on nitrides, SiC and diamond, and their differences were worse than predicting none (1.04 against 0.54 J/m²). The dipole is unchecked. Where two metals' barriers were calculated to differ by 0.65 eV or more, the measured difference was typically a third of that, so a ranking of metals is the calculation's, and may not hold in real contacts. The 25 electron barriers that were calculated at 0.6 eV or less, with 1.5 eV or more for holes, were 0.5 eV too low on average. About a fifth of the library was added after this comparison: most of its magnets, ordered alloys and semimetals, every crystal of over 24 atoms, and those with Pr, Nd or a noble gas. Eleven electron barriers with those metals, seven of them Cr's, were then 0.77 eV off, or 0.43 without Cr on BN, which was 2.2 eV too low. Three more were stopped unfinished.", "properties": {"electron barrier": {"bar": "missed, with an error in a change of substrate of 0.63 eV, against a bar of 0.40 and 1.31 for predicting no change", "least_change_taken_as_resolved": "0.65 eV"}, "hole barrier": {"bar": "missed, with an error in a change of substrate of 0.80 eV, against a bar of 0.40 and 1.71 for predicting no change", "least_change_taken_as_resolved": "0.8 eV"}}, "failed": {"a barrier's change between two metals on one substrate": "an error of 0.44 eV, against a bar of 0.40 and 0.38 for predicting no change", "work of separation": "an error in a change of 1.04 J/m², against a bar of 0.45 and 0.54 for predicting no change"}}, "known_limit": "Against measurements of liquid metals on crystals with a gap, this method's works of separation did worse than predicting no change. They are those of ideal, clean faces, and can be many times the measured ones, above all on diamond, SiC and nitrides. Our DFT code often warns that a k-mesh, which is shifted off Γ, lacks the crystal's symmetry. For 107 bulk crystals with that warning, the HSE06 gaps were within 0.1 eV of VASP's. Its effect on the slabs is untested.", "warnings": ["Nothing tests how far the two crystals would react in time, or whether this interface could be grown. Other faces, endings or oxygen contents can give very different values."], "substrate": {"formula": "Ta3N5", "space_group": "Cmcm", "lattice_lengths_A": [3.874, 10.24, 10.272], "face": "(001)", "cells_in_the_ending": 1, "outer_planes_before_relaxing": "TaN, N at 0.6 Å, TaN at 2.0 Å", "on_the_relaxed_bare_face": "each element's outermost atom lies at a depth of 0.0 Å for N and 0.2 Å for Ta", "hse06_gap_eV": 2.24, "r2scan_rvv10_gap_without_spin_orbit_coupling_eV": 1.58, "spin_orbit_coupling_included": true, "bare_ionisation_energy_eV": 5.39, "bare_electron_affinity_eV": 3.15}, "film": {"formula": "CoPt", "space_group": "P4/mmm", "lattice_lengths_A": [2.672, 2.672, 3.711], "face": "(100)", "cells_in_the_ending": 1, "outer_planes_before_relaxing": "Co, Pt at 1.3 Å, Co at 2.7 Å", "on_the_relaxed_bare_face": "each element's outermost atom lies at a depth of 0.0 Å for Co and 1.1 Å for Pt", "note": "The lattice lengths are the unstrained crystal's, and the bare levels the strained film's.", "bare_work_function_eV": 4.43}, "fit": "4 cells of CoPt(100) on 2 of Ta₃N₅(001), with [010] along [1-10], in 39.7 Å² and 120 atoms; the film is strained by +2.4% and −2.4% in the plane and +0.0% along its normal", "values": {"electron_barrier_eV": 0.46, "hole_barrier_eV": 1.78, "work_of_separation_J_per_m2": 2.76, "shortest_distance_across_A": 1.9, "interface_dipole_eV": 0.82}, "standard_errors": {}, "definitions": {"electron_barrier_eV": "The substrate's conduction edge less the Fermi level.", "hole_barrier_eV": "The Fermi level less the substrate's valence edge.", "work_of_separation_J_per_m2": "The energy to part the interface into two relaxed slabs, with the film still strained.", "shortest_distance_across_A": "The shortest distance between an atom of the substrate and one of the film.", "interface_dipole_eV": "How far joining raises the film's levels against the substrate's, from where a common vacuum level puts them."}, "search": ["the learned potential PET-MAD, with D3's dispersion, relaxed 32 placings of 2 pairs of endings, and has a work of separation of 3.31 J/m² for this one", "Ta₃N₅ ends, before relaxing and in one cell of its face, in TaN, N at 0.6 Å, TaN at 2.0 Å", "CoPt ends, before relaxing and in one cell of its face, in Co, Pt at 1.3 Å, Co at 2.7 Å", "CoPt's (100) is (110) on the fcc-like axes that are often used for it", "the potential has no spin, and was given Ni in place of Co", "in the search, ferromagnetic CoPt kept its bulk's structure throughout"], "other_endings": ["in the same DFT with CoPt ending in Pt, Co at 1.3 Å, Pt at 2.7 Å, which ranks 0.28 J/m² behind: electron barrier 0.65 eV, hole barrier 1.59 eV, dipole +0.90 eV and work of separation 2.67 J/m², with a bare work function of 4.70 eV for CoPt and Pt–N nearest across (its joined cell's furthest atom, of N, moved 0.43 Å)"], "bonding": "shortest distance across 1.90 Å (Co–N, the film's atom first); contacts within 1.17 times their covalent radii and 0.7 Å of both atoms' shortest: Co–N 15.1 per nm² at 1.90–2.16 Å, Co–Ta 2.5 per nm² at 2.47 Å, Pt–Ta 5.0 per nm² at 2.85–2.86 Å", "structure": {"cell_A": [[-1.937, 5.12, 0.0], [-5.811, -5.12, 0.0], [0.0, 0.0, 51.2]], "symbols": "Ta N N Ta N N N Ta Ta N N Ta N N N Ta Ta N N Ta N N N Ta Ta N N Ta N N N Ta Ta N N Ta N N N Ta Ta N N Ta N N N Ta Ta N N Ta N N N Ta Ta N N Ta N N N Ta Ta N N Ta N N N Ta Ta N N Ta N N N Ta Pt Co Pt Co Pt Co Pt Co Pt Co Pt Co Pt Co Pt Co Pt Co Pt Co Pt Co Pt Co Pt Co Pt Co Pt Co Pt Co Pt Co Pt Co Pt Co Pt Co", "substrate_atoms": 80, "positions_from_the_learned_potential_A": [[-5.81, -3.66, 7.05], [-1.94, 2.02, 6.79], [-1.94, 4.82, 7.51], [-1.94, 3.24, 8.61], [-5.81, -2.61, 8.72], [-1.94, 4.66, 10.12], [-1.94, 1.99, 10.52], [-5.81, -3.74, 10.72], [-1.94, 3.75, 11.94], [-5.81, -1.96, 12.08], [-5.81, -4.64, 12.54], [-5.81, -3.1, 13.89], [-1.94, 2.69, 13.89], [-5.81, -4.64, 15.23], [-5.81, -1.96, 15.7], [-1.94, 3.75, 15.84], [-5.81, -3.75, 17.07], [-1.94, 1.96, 17.21], [-1.94, 4.64, 17.68], [-1.94, 3.1, 19.02], [-5.81, -2.69, 19.02], [-1.94, 4.64, 20.37], [-1.94, 1.96, 20.83], [-5.81, -3.75, 20.97], [-1.94, 3.75, 22.21], [-5.81, -1.96, 22.35], [-5.81, -4.64, 22.81], [-5.81, -3.1, 24.16], [-1.94, 2.69, 24.16], [-5.81, -4.64, 25.5], [-5.81, -1.96, 25.97], [-1.94, 3.75, 26.11], [-5.8, -3.74, 27.32], [-1.94, 1.94, 27.44], [-1.87, 4.65, 27.95], [-1.91, 3.1, 29.3], [-5.77, -2.73, 29.26], [-1.97, 4.32, 30.8], [-1.92, 1.4, 30.55], [-5.81, -4.03, 30.95], [-3.88, 1.46, 7.05], [-3.88, -3.1, 6.79], [-3.88, -0.3, 7.51], [-3.87, -1.88, 8.61], [-3.87, 2.51, 8.72], [-3.87, -0.46, 10.12], [-3.87, -3.13, 10.52], [-3.87, 1.38, 10.72], [-3.87, -1.37, 11.94], [-3.87, 3.16, 12.08], [-3.87, 0.48, 12.54], [-3.87, 2.02, 13.89], [-3.87, -2.43, 13.89], [-3.87, 0.48, 15.23], [-3.87, 3.16, 15.7], [-3.87, -1.37, 15.84], [-3.87, 1.37, 17.07], [-3.87, -3.16, 17.21], [-3.87, -0.48, 17.68], [-3.87, -2.02, 19.02], [-3.87, 2.43, 19.02], [-3.87, -0.48, 20.37], [-3.87, -3.16, 20.83], [-3.87, 1.37, 20.97], [-3.87, -1.37, 22.21], [-3.87, 3.16, 22.35], [-3.87, 0.48, 22.81], [-3.87, 2.02, 24.16], [-3.87, -2.43, 24.16], [-3.87, 0.48, 25.5], [-3.87, 3.16, 25.97], [-3.87, -1.37, 26.11], [-3.88, 1.42, 27.32], [-3.88, -3.11, 27.47], [-3.87, -0.43, 28.04], [-3.92, -1.93, 29.37], [-3.92, 2.52, 29.23], [-4.3, -0.76, 30.95], [-5.79, 1.69, 31.05], [-3.83, 1.12, 30.75], [-3.22, -0.3, 44.41], [-5.4, 0.34, 43.08], [-3.22, -0.3, 41.74], [-5.4, 0.34, 40.41], [-3.22, -0.3, 39.07], [-5.4, 0.34, 37.74], [-3.22, -0.3, 36.4], [-5.4, 0.34, 35.06], [-3.22, -0.3, 33.73], [-5.4, 0.34, 32.39], [-5.64, -4.14, 44.41], [-2.01, 1.62, 43.08], [-5.64, -4.14, 41.74], [-2.01, 1.62, 40.41], [-5.64, -4.14, 39.07], [-2.01, 1.62, 37.74], [-5.64, -4.14, 36.4], [-2.01, 1.62, 35.06], [-5.64, -4.14, 33.73], [-2.01, 1.62, 32.39], [-4.19, 2.26, 44.41], [-4.43, -2.22, 43.08], [-4.19, 2.26, 41.74], [-4.43, -2.22, 40.41], [-4.19, 2.26, 39.07], [-4.43, -2.22, 37.74], [-4.19, 2.26, 36.4], [-4.43, -2.22, 35.06], [-4.19, 2.26, 33.73], [-4.43, -2.22, 32.39], [-6.61, -1.58, 44.41], [-2.98, 4.18, 43.08], [-6.61, -1.58, 41.74], [-2.98, 4.18, 40.41], [-6.61, -1.58, 39.07], [-2.98, 4.18, 37.74], [-6.61, -1.58, 36.4], [-2.98, 4.18, 35.06], [-6.61, -1.58, 33.73], [-2.98, 4.18, 32.39]], "relaxed_positions_A": [[-5.81, -3.66, 7.05], [-1.94, 2.02, 6.79], [-1.94, 4.82, 7.51], [-1.94, 3.24, 8.61], [-5.81, -2.61, 8.72], [-1.94, 4.66, 10.12], [-1.94, 1.99, 10.52], [-5.81, -3.74, 10.72], [-1.94, 3.75, 11.94], [-5.81, -1.96, 12.08], [-5.81, -4.64, 12.54], [-5.81, -3.1, 13.89], [-1.94, 2.69, 13.89], [-5.81, -4.64, 15.23], [-5.81, -1.96, 15.7], [-1.94, 3.75, 15.84], [-5.81, -3.75, 17.07], [-1.94, 1.96, 17.21], [-1.94, 4.64, 17.68], [-1.94, 3.1, 19.02], [-5.81, -2.69, 19.02], [-1.94, 4.64, 20.37], [-1.94, 1.96, 20.83], [-5.81, -3.75, 20.97], [-1.94, 3.75, 22.21], [-5.81, -1.96, 22.35], [-5.81, -4.64, 22.81], [-5.81, -3.1, 24.16], [-1.94, 2.69, 24.16], [-5.81, -4.64, 25.5], [-5.81, -1.96, 25.97], [-1.94, 3.75, 26.11], [-5.8, -3.74, 27.32], [-1.94, 1.96, 27.45], [-1.91, 4.65, 27.96], [-1.94, 3.12, 29.29], [-5.8, -2.69, 29.24], [-2.02, 4.43, 30.77], [-1.91, 1.7, 30.84], [-5.82, -3.95, 30.99], [-3.88, 1.46, 7.05], [-3.88, -3.1, 6.79], [-3.88, -0.3, 7.51], [-3.87, -1.88, 8.61], [-3.87, 2.51, 8.72], [-3.87, -0.46, 10.12], [-3.87, -3.13, 10.52], [-3.87, 1.38, 10.72], [-3.87, -1.37, 11.94], [-3.87, 3.16, 12.08], [-3.87, 0.48, 12.54], [-3.87, 2.02, 13.89], [-3.87, -2.43, 13.89], [-3.87, 0.48, 15.23], [-3.87, 3.16, 15.7], [-3.87, -1.37, 15.84], [-3.87, 1.37, 17.07], [-3.87, -3.16, 17.21], [-3.87, -0.48, 17.68], [-3.87, -2.02, 19.02], [-3.87, 2.43, 19.02], [-3.87, -0.48, 20.37], [-3.87, -3.16, 20.83], [-3.87, 1.37, 20.97], [-3.87, -1.37, 22.21], [-3.87, 3.16, 22.35], [-3.87, 0.48, 22.81], [-3.87, 2.02, 24.16], [-3.87, -2.43, 24.16], [-3.87, 0.48, 25.5], [-3.87, 3.16, 25.97], [-3.87, -1.37, 26.11], [-3.88, 1.38, 27.33], [-3.88, -3.14, 27.46], [-3.85, -0.46, 27.98], [-3.93, -1.95, 29.35], [-3.9, 2.47, 29.26], [-4.18, -0.61, 30.83], [-5.82, 1.73, 31.0], [-3.84, 1.29, 30.99], [-3.15, -0.26, 44.54], [-5.33, 0.38, 43.2], [-3.15, -0.26, 41.87], [-5.33, 0.38, 40.53], [-3.15, -0.26, 39.19], [-5.33, 0.38, 37.86], [-3.13, -0.26, 36.51], [-5.3, 0.35, 35.22], [-3.1, -0.32, 33.82], [-5.5, 0.12, 32.38], [-5.57, -4.1, 44.54], [-1.94, 1.66, 43.2], [-5.57, -4.1, 41.87], [-1.94, 1.66, 40.53], [-5.57, -4.1, 39.19], [-1.94, 1.66, 37.86], [-5.57, -4.1, 36.51], [-1.95, 1.64, 35.19], [-5.47, -4.13, 33.81], [-1.88, 1.65, 32.74], [-4.12, 2.3, 44.54], [-4.36, -2.18, 43.2], [-4.12, 2.3, 41.87], [-4.36, -2.18, 40.53], [-4.12, 2.3, 39.19], [-4.36, -2.18, 37.86], [-4.1, 2.3, 36.48], [-4.31, -2.21, 35.23], [-4.19, 2.19, 33.68], [-4.31, -2.02, 32.4], [-6.54, -1.54, 44.54], [-2.9, 4.22, 43.2], [-6.54, -1.54, 41.87], [-2.9, 4.22, 40.53], [-6.54, -1.54, 39.19], [-2.9, 4.22, 37.86], [-6.55, -1.54, 36.54], [-2.89, 4.18, 35.13], [-6.44, -1.62, 33.88], [-2.8, 4.11, 32.58]], "largest_force_eV_per_A": 0.066}, "run_times": ["structure search with the learned potential PET-MAD and D3 (120 atoms): 202 s on 16 vCPUs (AMD EPYC).", "r²SCAN+rVV10 potentials and edges of a bulk crystal in our DFT code (16 atoms): 6 s on 16 vCPUs (AMD EPYC).", "HSE06 band edges of a bulk crystal in our DFT code (16 atoms): 13 s on 16 vCPUs (AMD EPYC).", "r²SCAN+rVV10 relaxation of a slab in our DFT code, 6 runs (40 to 120 atoms): 93 to 3,634 s each on 16 vCPUs (AMD EPYC, Intel Xeon).", "r²SCAN+rVV10 single point of a slab in our DFT code, 2 runs (120 atoms): 1,157 to 2,362 s each on 60 vCPUs (AMD EPYC, Intel Xeon).", "r²SCAN+rVV10 single point of a slab in our DFT code, 3 runs (40 to 80 atoms): 119 to 484 s each on 16 vCPUs (Intel Xeon)."]}